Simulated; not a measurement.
{"property": "nucleation of a metal on a surface: a small cluster, flat against heaped", "metal": "Mn", "atoms": 2, "substrate": "bare cubic TaN(100), distorted", "series": ["Mn clusters on bare cubic TaN(100), distorted, by the number of atoms", "Clusters of 2 atoms on bare cubic TaN(100), distorted, by the metal", "Clusters of 2 Mn atoms, by the substrate"], "slab": "The slab was cut from the bulk crystal, with 3 atomic layers. The lowest is held at the bulk's places. Its cell has 96 atoms. Real cubic TaN has vacancies. This perfect, thin slab distorts, which in r²SCAN+rVV10 lifts one top N in four and lowers the energy by about 0.17 eV for each top Ta. That pattern is this cell's, not a measured one, and another functional or an adsorbate can change it. ", "method": "Plane-wave PAW DFT, with a dipole correction, a 3×3 k-mesh and 0.15 eV of Gaussian smearing, from which the energies are extrapolated to none. PBEsol (cutoff 510 eV) chose the structures. r²SCAN+rVV10 (510 eV) and RPBE (510 eV) relaxed those again wherever they give a value, with no wider search. All are on r²SCAN+rVV10's lattice. In the DFT code each final energy had a search for lower electronic states with collinear spins, which doesn't try every magnetic order. There is no spin–orbit, zero-point or thermal term, and no vibrations were calculated. The free atom is in each method's lowest state, which needn't be the real atom's.", "search": "The learned potentials PET-MAD-S v1.6.0 and PET-OMat-S v1.0.0 (with D3) and a third one relaxed 350 random, grown and altered starts, and any that split or came within 4.3 Å of its periodic image was dropped. PBEsol at 450 eV on a 2×2 k-mesh shifted off Γ began to relax 12 of their low structures, and went on with 7, of which 3 had the full settings. A potential also chose some of the relaxations' steps, but every structure here ends on DFT's own forces (at most 0.06 eV/Å, or 0.08 in the other relaxed methods). In r²SCAN+rVV10 the lone adatom is a lower one, at another site or spin than the one that is printed, from a separate search for its diffusion in the same cell. The clusters had no such search, so that is left out of the agreement on the binding's sign.", "definitions": "A cluster is heaped if an atom sits on top of others, or stands over 1.2 Å above one and clearly further from the slab, so an upright one counts. Any other is called flat, and can be tilted, puckered or even three-dimensional. Either may be a saddle. One under which a bond of the slab has parted counts apart, as reacted. Reactions, alloying and defects weren't searched for. But for their difference, the energies are of the lower of flat and heaped, and a positive binding is a gain.", "known_errors": "This method missed our own marks against measurements. In r²SCAN+rVV10, dimers' binding on metals had a median error of 47% (0.09 eV; always guessing the measured median gives 34%), too strong in 6 of 14, with the right sign in 10 of 11 changes over 0.1 eV. Lone atoms' binding, nearly all on metals, had a median error of 26% (0.53 eV; always guessing the measured median gives 15%), too strong in 21 of 26, with the right sign in 48 of 62 changes over 0.1 eV. Whether the flat cluster of six is the lower gave the observed wetting in 50 of 59 pairs, and wrongly said 'wets' in 9 and 'does not wet' in 0, while guessing that metals alone are wetted gets 50. No nitride, silica or passivated face was among these. A search of twice the effort from another seed, on 25 random pairs of this sort, ended over 0.1 eV lower for 8 of 129 structures and as much higher for 1 (by at most 1.2 eV, or 11% of that one's binding against free atoms). It found 6 forms that the first hadn't, and missed 3. With a denser mesh (and a metal one layer thicker) or a wider sheet, the binding per atom of 12 clusters of four against free atoms moved by at most 0.09 eV (2%). Heaped less flat moved by at most 0.11 eV (10% of its mean size), but for one case whose new search missed the lowest heap, by 2.0 eV.", "doubts": ["Some of these results are doubtful; see the notes after them."], "energies_eV": {"binding per atom, against lone adatoms": {"PBEsol": 0.46, "r²SCAN+rVV10": 0.38, "RPBE": 0.38}, "binding of the last atom, against a lone adatom": {"PBEsol": 0.92, "r²SCAN+rVV10": 0.77, "RPBE": 0.76}, "binding per atom, against free atoms": {"PBEsol": 2.99, "r²SCAN+rVV10": 2.57, "RPBE": 1.98}}, "agreement_on_the_sign": {"binding per atom, against lone adatoms": "all 2 methods agree"}, "forms_not_found": {"heaped": "Of the heaped structures that PBEsol followed, 2 became flat."}, "reacted_over_the_lowest_intact_in_PBEsol_eV": -0.47, "structures_in_PBEsol": {"surface_cell_ang": [[12.41, 0.0], [0.0, 12.41]], "flat": {"shape": "a line", "raised_atoms": 0, "distances_between_neighbours_ang": [2.6], "each_atom's_nearest_in_the_slab_ang": ["N 1.88", "N 1.88"], "heights_over_the_clean_slab's_highest_atom_but_H_ang": [1.48, 1.48], "largest_move_of_a_slab_atom_but_H_ang": 0.37, "bader_charge_e": 0.35, "atoms'_Hirshfeld_moments_muB": [3.7, 3.7], "moment_of_the_cell_muB": 7.4, "work_function_eV": 3.64, "binding_within_the_cluster_lifted_off_and_frozen_eV": 1.05, "binding_of_that_frozen_cluster_to_the_slab_eV": 4.93, "distance_to_its_periodic_image_ang": 9.8, "atoms_from_its_middle_ang": ["Mn 0.03 1.30 0.00", "Mn -0.03 -1.30 0.00"], "nearest_slab_atoms_ang": ["N 0.04 -1.59 -1.85", "N -0.04 1.58 -1.85", "Ta -1.71 -0.06 -1.80", "Ta 1.71 0.06 -1.80", "Ta 1.66 3.05 -1.81", "Ta -1.67 -3.05 -1.81", "Ta -1.65 3.21 -1.84", "Ta 1.65 -3.22 -1.84"]}, "reacted": {"shape": "a line", "distances_between_neighbours_ang": [2.49], "each_atom's_nearest_in_the_slab_ang": ["N 1.75", "N 1.86"], "heights_over_the_clean_slab's_highest_atom_but_H_ang": [1.26, 1.46], "slab_bonds_parted": {"N–Ta": 3}, "largest_move_of_a_slab_atom_but_H_ang": 1.68, "bader_charge_e": 0.26, "atoms'_Hirshfeld_moments_muB": [-2.0, -3.7], "moment_of_the_cell_muB": -5.5, "work_function_eV": 3.69, "distance_to_its_periodic_image_ang": 9.9, "atoms_from_its_middle_ang": ["Mn -1.24 0.00 -0.10", "Mn 1.24 0.00 0.10"], "nearest_slab_atoms_ang": ["N -2.99 0.00 -0.26", "N 1.47 0.00 -1.75", "Ta -0.23 -1.62 -1.69", "Ta -0.23 1.62 -1.69", "Ta -3.24 -1.47 -1.61", "Ta -3.24 1.47 -1.61", "Ta 3.02 -1.64 -1.72", "Ta 3.02 1.64 -1.72"]}}, "lone_adatom": {"binding_against_the_free_atom_eV": {"PBEsol": 2.53, "r²SCAN+rVV10": 2.19, "RPBE": 1.6}, "in_PBEsol": {"each_atom's_nearest_in_the_slab_ang": ["N 1.85"], "heights_over_the_clean_slab's_highest_atom_but_H_ang": [1.44], "largest_move_of_a_slab_atom_but_H_ang": 0.18, "bader_charge_e": 0.15, "atoms'_Hirshfeld_moments_muB": [3.7], "moment_of_the_cell_muB": 3.6, "work_function_eV": 3.56}}, "free_atom's_unpaired_electrons": {"PBEsol": 5.0, "r²SCAN+rVV10": 5.0, "RPBE": 5.0}, "clean_slab_in_PBEsol": {"work_function_eV": 3.39}, "notes_on_the_results": {"doubts": ["With 1 and 2 Mn a reacted structure lies lower in PBEsol, so the intact ones that the energies use are only metastable.", "The clean slab is magnetic in r²SCAN+rVV10, which may be an artefact, and the energies there include whatever of that magnetism the metal quenches."]}, "run_times": ["relaxations with a learned potential, and not DFT, 4 runs (97 to 98 atoms): 1 to 17 s each on one shared H100.", "search for a cluster's structures on the learned potential PET-MAD-S v1.6.0, 2 runs (97 to 98 atoms): 219 to 376 s each on 8 vCPUs (AMD EPYC, Intel Xeon).", "search for a cluster's structures on the learned potential PET-OMat-S v1.0.0, 2 runs (97 to 98 atoms): 110 to 311 s each on 8 vCPUs (AMD EPYC, Intel Xeon).", "PBEsol points of a first look at a cluster, in the DFT code, 5 runs (97 to 98 atoms): 147 to 477 s each on 16 vCPUs (AMD EPYC, Intel Xeon).", "PBEsol points of a first look at a cluster (first steps chosen on PET-MAD-S v1.6.0, corrected to them), in the DFT code, 11 runs (97 to 98 atoms): 180 to 452 s each on 16 vCPUs (AMD EPYC, AMD EPYC 9755, Intel Xeon).", "PBEsol points of a first look at a cluster (first steps chosen on PET-OMat-S v1.0.0, corrected to them), in the DFT code, 6 runs (97 to 98 atoms): 171 to 472 s each on 16 vCPUs (AMD EPYC, Intel Xeon).", "PBEsol points that relax a cluster (first steps chosen on PET-OMat-S v1.0.0, corrected to them), in the DFT code, 3 runs (98 atoms): 96 to 2,708 s each on 16 vCPUs (AMD EPYC, Intel Xeon, Intel Xeon 6975P-C).", "PBEsol points that relax a cluster, in the DFT code, 3 runs (97 to 98 atoms): 256 to 1,271 s each on 16 vCPUs (Intel Xeon, Intel Xeon 6975P-C).", "PBEsol points that relax a cluster (first steps chosen on PET-MAD-S v1.6.0, corrected to them), in the DFT code, 5 runs (97 to 98 atoms): 256 to 1,420 s each on 16 vCPUs (AMD EPYC, Intel Xeon).", "PBEsol points that relax a cluster, with the search for lower states (first steps chosen on PET-OMat-S v1.0.0, corrected to them), in the DFT code, 2 runs (98 atoms): 818 to 2,177 s each on 32 vCPUs (AMD EPYC, Intel Xeon).", "PBEsol points that relax a cluster, with the search for lower states (first steps chosen on PET-MAD-S v1.6.0, corrected to them), in the DFT code, 3 runs (97 to 98 atoms): 1,615 to 3,970 s each on 32 vCPUs (AMD EPYC 9755).", "r²SCAN+rVV10 points that relax a cluster, with the search for lower states (first steps chosen on PET-OMat-S v1.0.0, corrected to them), in the DFT code (98 atoms): 4,651 s on 32 vCPUs (Intel Xeon).", "RPBE points that relax a cluster, with the search for lower states (first steps chosen on PET-OMat-S v1.0.0, corrected to them), in the DFT code (98 atoms): 3,282 s on 32 vCPUs (Intel Xeon).", "PBEsol single points of a cluster lifted off its slab, with the search for lower states, in the DFT code (2 atoms): 33 s on 8 vCPUs (AMD EPYC 9755).", "r²SCAN+rVV10 relaxation of a clean slab (96 atoms): 7,899 s on 16 vCPUs (AMD EPYC).", "PBEsol relaxation of a clean slab, 2 runs (96 atoms): 656 to 846 s each on 16 vCPUs (AMD EPYC).", "test of whether clusters break a slab's bonds, on the learned potential PET-MAD-S v1.6.0 (100 atoms): 139 s on 4 vCPUs (Intel Xeon).", "test of whether clusters break a slab's bonds, on the learned potential PET-OMat-S v1.0.0 (100 atoms): 79 s on 4 vCPUs (Intel Xeon).", "drawing of a cluster's random starts, 14 runs (97 to 102 atoms): 1 to 3 s each on 4 vCPUs (AMD EPYC, Intel Xeon).", "r²SCAN+rVV10 points that relax a cluster, with the search for lower states (first steps chosen on PET-MAD-S v1.6.0, corrected to them), in the DFT code (97 atoms): 3,445 s on 32 vCPUs (Intel Xeon).", "RPBE relaxation of a clean slab, 2 runs (96 atoms): 694 to 1,090 s each on 16 vCPUs (AMD EPYC).", "RPBE points that relax a cluster, with the search for lower states (first steps chosen on PET-MAD-S v1.6.0, corrected to them), in the DFT code (97 atoms): 3,457 s on 32 vCPUs (Intel Xeon).", "PBEsol single point of a clean slab, with the search for lower states, in the DFT code (96 atoms): 674 s on 16 vCPUs (AMD EPYC).", "PBEsol states of a free atom in the DFT code (1 atoms): 24 s on 8 vCPUs (Intel Xeon).", "r²SCAN+rVV10 single point of a clean slab, with the search for lower states, in the DFT code (96 atoms): 1,190 s on 32 vCPUs (AMD EPYC).", "r²SCAN+rVV10 states of a free atom in the DFT code (1 atoms): 39 s on 8 vCPUs (AMD EPYC).", "RPBE single point of a clean slab, with the search for lower states, in the DFT code (96 atoms): 895 s on 16 vCPUs (AMD EPYC).", "RPBE states of a free atom in the DFT code (1 atoms): 37 s on 8 vCPUs (Intel Xeon)."]}